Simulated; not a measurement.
{"formula": "CeAmBr6", "space_group": "Amm2", "property": "a calculation that gave no result", "of": {"calculation": "relaxation and ground state"}, "method": {"name": "r²SCAN+rVV10", "program": "dft"}, "structure": {"cell": {"a": 9.282, "b": 4.144, "c": 13.521}, "sites": [["Ce", "2a", 0, 0, 0], ["Am", "2b", 0.5, 0, 0.491], ["Br", "2a", 0, 0, 0.6503], ["Br", "2b", 0.5, 0, 0.8421], ["Br", "4c", 0.1845, 0, 0.3956], ["Br", "4c", 0.3176, 0, 0.0913]], "relaxed_in": null, "starting_structure": "a guess, made by putting other elements into another crystal's structure, with its cell estimated from like compounds, by learned potentials and a fit to DFT's volumes"}, "notes_on_the_results": {"notes": ["The electrons settled in another state when the bands were calculated."]}, "run_times": {"relaxation_and_ground_state": ["r²SCAN+rVV10 single point, 3 runs (8 atoms, spin-polarised): from 2.7 min (48 k-points) to 4.7 min (96 k-points, light settings) on 4 vCPUs (AMD EPYC), summing to 11 min.", "r²SCAN+rVV10 single point, 6 runs (16 atoms, spin-polarised): from 2.4 min (48 k-points, light settings) to 14 min (180 k-points) on 16 vCPUs, summing to 30 min.", "r²SCAN+rVV10 relaxation, with its SCF unconverged, 3 runs (spin-polarised): from 2.4 min (16 atoms, 81 k-points) to 3.8 min (16 atoms, 80 k-points) on 16 vCPUs, summing to 8.8 min.", "r²SCAN+rVV10 relaxation, 4 runs (spin-polarised): from 3.8 min (8 atoms, 162 k-points, 2 steps) to 9.9 min (8 atoms, 144 k-points, 10 steps) on 16 vCPUs, summing to 26 min.", "r²SCAN+rVV10 relaxation, 3 runs (16 atoms, spin-polarised): from 9.7 min (81 k-points, 7 steps) to 16 min (180 k-points, 6 steps) on 32 vCPUs (AMD EPYC), summing to 38 min.", "r²SCAN+rVV10 single point, with its SCF unconverged (16 atoms, 48 k-points, spin-polarised, light settings): 14 min on 16 vCPUs (AMD EPYC).", "r²SCAN+rVV10 single point with band energies, 5 runs (8 atoms, 400 k-points, bands at 168 k-points, spin-polarised): 1.8 to 5.5 min each on 16 vCPUs (AMD EPYC), summing to 17 min.", "Together these used 46 vCPU-hours."]}}